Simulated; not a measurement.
{"property": "ideal tensile strength", "host": "Cu", "host_structure": "fcc", "load": "tension along [1 1 0]", "guest": "Y on 1 of 16 Cu sites", "cell": "Cu15Y", "series": ["The ideal strength of fcc Cu in tension along [1 1 0], with a guest on 1 of 16 Cu sites", "The ideal strength of fcc Cu in tension along [1 1 0], by its share of Y on Cu sites"], "definition": "The crystal is stretched along [1 1 0], which is z, with its atoms and the other five stresses relaxed. The x axis is along [0 0 1]. The guests form an ordered, neutral superlattice, whether or not so much would dissolve. Its planes of guests can set the peak, so a random solution's strength may be quite different. The ideal strength is the first peak of the true stress against the engineering strain, along a path that keeps the cell's periodicity and the symmetry that the load leaves. It is an upper bound for a crystal with no defects, and real ones usually fail far below it.", "method": "r²SCAN, PBEsol and RPBE each relaxed the crystal and followed its own path, in VASP 6.6.1 (a patched build), in a cell of 16 atoms with 729 k-points and Methfessel–Paxton smearing of 0.5 eV. All values are from plane waves to 600 eV and the PAW datasets Cu_GW and Y_sv. Stresses were corrected for the basis's Pulay stress. An optimiser of ours relaxed whatever the load's symmetry leaves free, until what was left should change the stress by about 1% or 0.02 GPa, though a point, even the peak, can be some 6% high where the crystal is about to give way. The highest point was then nudged, within that symmetry, and relaxed again more tightly. A fall of under 2% or 0.12 GPa isn't counted as a peak. The peak is the highest calculated point, so its strain can be off by half a step, and its stress can be about 2% low. The runs had no spin, and at the highest stress a start from parallel moments found no lower state. With no load, the cell was also relaxed from a shake, which found nothing over 0.015 eV lower. The pure host's path, on its own usual k-mesh, was tested near its highest stress, and further back if it was unstable there. The test took the phonons by finite displacements (Phonopy), at the 32 wavevectors of a supercell of 32 atoms with 288 k-points, and long waves in every direction from the elastic constants under that stress. It misses instabilities at other wavevectors, and any that has healed by that strain. Wavevectors are in the conventional cell's reciprocal vectors. There is no spin–orbit coupling, zero-point motion or temperature.", "known_errors": "Values of this sort haven't been checked against measurements. In a sample of cases, a finer k-mesh with less smearing moved most peaks by under 1%, but several metals' by up to 7%. Where a curve pauses, the mesh can also decide whether that pause counts as the first peak, and so change the value severalfold. Single points in a second code, our DFT code, on the same structures gave most peak stresses within 2%, and all over 1 GPa within 6%. A metal's first slope is less certain than its peak. In tests of a metal with a guest, the finer mesh moved changes from the pure host of under 20% by up to 2 percentage points, so a smaller change means little.", "peak_stress_GPa": {"r2SCAN": 2.87, "PBEsol": 3.14, "RPBE": 2.45}, "agreement": "The methods span 0.69 GPa, or 24% of their mean size.", "strain_at_the_peak_percent": {"r2SCAN": 6.2, "PBEsol": 6.1, "RPBE": 6.1}, "how_the_path_ends": {"r2SCAN, PBEsol and RPBE": "The stress passes through a smooth peak."}, "earlier_instability": "Whether a distortion that the path forbids sets in earlier wasn't tested. In r²SCAN, in the pure host, no tested phonon or long wave is clearly unstable at a strain of 6.2%, where the stress is 98% of its highest.", "pure_host_peak_stress_on_the_same_k_points_GPa": {"r2SCAN": 5.43, "PBEsol": 5.67, "RPBE": 4.43}, "change_from_the_pure_host_percent": {"r2SCAN": -47.2, "PBEsol": -44.7, "RPBE": -44.8}, "agreement_on_the_change": "The methods agree on the sign. They span 2.5 percentage points, or 5% of their mean size.", "unstrained_crystal": {"space_group": "Im-3m (229)", "conventional_cell_to_which_the_indices_refer_as_a_mean_over_the_supercell": {"r2SCAN": {"a_ang": 3.683}, "PBEsol": {"a_ang": 3.665}, "RPBE": {"a_ang": 3.782}}, "volume_that_the_guest_adds_good_to_about_1_r2SCAN_ang3": 17.3, "structure_r2SCAN": {"cell_ang": [[3.683, 0.0, 5.208], [3.683, -5.208, 0.0], [3.683, 5.208, 0.0]], "atoms_ang": ["Cu 1.921 1.358 1.358", "Cu 3.683 2.604 2.604", "Cu 5.445 3.850 3.850", "Cu 1.921 -1.358 1.358", "Cu 3.683 0.000 2.492", "Cu 5.604 1.358 3.850", "Cu 3.683 2.492 0.000", "Cu 3.683 -2.604 2.604", "Cu 5.604 -1.358 3.850", "Cu 3.683 0.000 0.000", "Cu 5.445 1.358 1.358", "Cu 5.445 -3.850 3.850", "Cu 3.683 -2.492 0.000", "Cu 5.445 -1.358 1.358", "Cu 7.366 0.000 2.716", "Y 0.000 0.000 0.000"]}}, "path_r2SCAN": {"columns": ["strain_percent", "stress_GPa", "energy_meV_per_atom", "volume_change_percent", "strain_along_x_percent", "strain_along_y_percent", "the_Cu–Cu_bond_that_stretches_most_ang"], "rows": ["0.0 | 0.0 | 0.0 | 0.0 | 0.0 | 0.0 | 2.492", "1.0 | 0.96 | 0.4 | 0.3 | -0.9 | 0.1 | 2.525", "2.5 | 2.0 | 2.1 | 0.6 | -2.3 | 0.4 | 2.575", "3.8 | 2.57 | 4.3 | 0.8 | -3.5 | 0.7 | 2.619", "4.4 | 2.74 | 5.5 | 0.9 | -4.1 | 0.8 | 2.642", "5.0 | 2.83 | 6.8 | 0.9 | -4.8 | 1.0 | 2.665", "5.8 | 2.84 | 8.4 | 1.0 | -5.7 | 1.2 | 2.695", "6.2 | 2.87 | 9.5 | 1.0 | -6.2 | 1.4 | 2.713", "6.9 | 2.8 | 10.8 | 1.0 | -6.9 | 1.6 | 2.738", "7.5 | 2.68 | 12.1 | 1.0 | -7.7 | 1.8 | 2.761"]}, "path_PBEsol_strain_percent_and_stress_GPa": "0.0 0.02; 1.0 1.06; 2.5 2.19; 3.8 2.75; 4.4 2.95; 5.0 3.09; 6.1 3.14; 6.8 3.09; 7.5 3.01; 10.0 2.1", "path_RPBE_strain_percent_and_stress_GPa": "0.0 -0.03; 1.0 0.82; 2.5 1.67; 3.8 2.12; 4.4 2.27; 5.0 2.37; 6.1 2.45; 6.8 2.41; 7.5 2.32; 10.0 1.68", "at_the_highest_stress_r2SCAN": {"space_group": "Fmmm (69)", "stresses_xx_yy_zz_yz_xz_xy_GPa_tension_positive": [0.01, -0.01, 2.87, 0.0, 0.0, 0.0], "bonds_in_the_cell_with_their_lengths_unstrained_and_here_ang": ["2 Cu–Cu: 2.49 to 2.71", "4 Cu–Cu: 2.72 to 2.95", "4 Cu–Cu: 2.61 to 2.77", "2 Cu–Y: 2.72 to 2.82", "4 Cu–Cu: 2.50 to 2.59", "2 Cu–Cu: 2.49 to 2.53", "4 Cu–Cu: 2.72 to 2.76", "8 more sets", "8 Cu–Cu: 2.49 to 2.44", "8 Cu–Cu: 2.61 to 2.55", "8 Cu–Cu: 2.72 to 2.64"], "structure": {"cell_ang": [[3.454, 0.0, 5.534], [3.454, -5.279, 0.0], [3.454, 5.279, 0.0]], "atoms_ang": ["Cu 1.806 1.380 1.475", "Cu 3.454 2.639 2.767", "Cu 5.102 3.899 4.059", "Cu 1.806 -1.380 1.475", "Cu 3.454 0.000 2.713", "Cu 5.260 1.380 4.059", "Cu 3.454 2.530 0.000", "Cu 3.454 -2.639 2.767", "Cu 5.260 -1.380 4.059", "Cu 3.454 0.000 0.000", "Cu 5.102 1.380 1.475", "Cu 5.102 -3.899 4.059", "Cu 3.454 -2.530 0.000", "Cu 5.102 -1.380 1.475", "Cu 6.908 0.000 2.821", "Y 0.000 0.000 0.000"]}}, "run_times": ["r²SCAN relaxation of the crystal, in VASP, 2 runs (1 atoms): 19 to 227 s each on 16 vCPUs (AMD EPYC).", "r²SCAN relaxations of the crystal with its guest, in VASP (16 atoms): 1,901 s on 32 vCPUs (Intel Xeon).", "r²SCAN relaxations along the path, in VASP, 7 runs (16 atoms): 1,258 to 2,329 s each on 32 vCPUs (AMD EPYC, Intel Xeon).", "r²SCAN relaxations along the path, in VASP, 3 runs (1 atoms): 494 to 1,448 s each on 16 vCPUs (AMD EPYC).", "r²SCAN phonons and stiffness of the unstrained crystal, in VASP (32 atoms): 7,975 s on 32 vCPUs (AMD EPYC).", "r²SCAN phonons and stiffness of the strained crystal, in VASP (32 atoms): 3,327 s on 32 vCPUs (AMD EPYC).", "r²SCAN single point at the peak, and a trial of moments, in VASP (16 atoms): 873 s on 32 vCPUs (AMD EPYC).", "PBEsol relaxation of the crystal, in VASP (16 atoms): 725 s on 32 vCPUs (AMD EPYC).", "PBEsol relaxations along the path, in VASP, 5 runs (16 atoms): 1,235 to 1,717 s each on 32 vCPUs (AMD EPYC).", "PBEsol relaxation of the crystal, in VASP (1 atoms): 31 s on 16 vCPUs (AMD EPYC).", "PBEsol relaxations along the path, in VASP (1 atoms): 369 s on 16 vCPUs (AMD EPYC).", "RPBE relaxation of the crystal, in VASP (16 atoms): 511 s on 32 vCPUs (AMD EPYC).", "RPBE relaxations along the path, in VASP, 4 runs (16 atoms): 749 to 1,696 s each on 32 vCPUs (AMD EPYC, Intel Xeon).", "RPBE relaxation of the crystal, in VASP (1 atoms): 19 s on 16 vCPUs (AMD EPYC).", "RPBE relaxations along the path, in VASP (1 atoms): 271 s on 16 vCPUs (AMD EPYC)."]}